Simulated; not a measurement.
{"series": "Ge in place of Cu at the dislocations of Cu", "what_changes": "the dislocation", "about": "These values are gathered from the members' own records, and the series may have further members that aren't given here. A pair of members is compared in the methods that have both. The methods disagree on it if two put it in opposite orders, each by more than any stated margin, and it's otherwise too close to tell if one is within that margin. Signs are counted likewise. A percentage is null where the mean size is within the margin. Agreement between methods doesn't show that they're right.", "quantities": [{"quantity": "the binding energy at the best place found, in eV (positive for attraction)", "methods_and_checks": ["Plane-wave PAW DFT, on periodic arrays of dislocations 1 to 4 nm apart. PBEsol relaxed the structures, or RPBE those of Fe, Co and Ni, and the other methods are single points. This kind of calculation narrowly missed its check against measurements. r²SCAN gave 9 of 13 bindings within a factor of 1.5 (median error 18%), while H in Al, N in Fe, O in Ta and Ag in Al were 36 to 70% too weak. Differences between like cases had 13 of 16 signs right, but a median error of 53%, where 50% was allowed. That covers only the hosts Al, Fe, Ni, Cu, Ag, Ta and W."], "members": [{"member": "1/2⟨110⟩ 60° dislocation", "RPBE": 0.1}, {"member": "1/2⟨110⟩ edge dislocation", "RPBE": 0.13}]}]}